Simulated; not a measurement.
{"formula": "V2SiTe4", "space_group": "P2_1/c", "property": "magnetic ordering temperature, exchange couplings and magnons", "method": {"name": "r²SCAN linear response, with a classical Monte Carlo", "program": "The DFT code and UppASD 6.0.2", "known_error": "On insulators it came within a fifth of the measured ordering temperature for 10 of 16 in our first test, but within a quarter for only 3 of 11 in a second, where it gave 0.5 to 5 times the measured one."}, "notes": ["The spins are turned slightly, with all the electrons free to relax, and the energy is mapped on E = −Σ J e·e over pairs of unit vectors, so a positive J favours parallel spins.", "The response is on a k-mesh of 60 points, with 292 empty bands and a smearing of 0.05 eV.", "The Curie–Weiss temperature is much rougher than an ordering temperature, and can have the wrong sign where couplings compete.", "A coupling's neighbours are the number of such pairs that an atom of its first site has, on average.", "With the same couplings, quantum spins S would have mean-field and Curie–Weiss temperatures (S + 1)/S times as large as these classical ones.", "An element's sites are numbered as they come in the structure.", "The values leave out spin–orbit coupling.", "The remaining notes are on the crystal's structure and ground state.", "Without a U, the gap in r²SCAN+rVV10 of a compound with moments on an open d shell can be several times too narrow.", "r²SCAN+rVV10 can choose the wrong magnetic order, or give one to a crystal that really has none."], "caution": "Some of these results are doubtful; see the notes after them.", "structure": {"cell": {"a": 6.24, "b": 7.646, "c": 14.898, "beta": 106.96}, "sites": [["V", "4e", 0.1486, 0.0343, 0.2498], ["V", "4e", 0.3517, 0.7156, 0.2501], ["Si", "4e", 0.2499, 0.1251, 0.7503], ["Te", "4e", 0.0614, 0.2394, 0.8774], ["Te", "4e", 0.1155, 0.7378, 0.8772], ["Te", "4e", 0.3846, 0.5118, 0.6226], ["Te", "4e", 0.4379, 0.0115, 0.6229]], "relaxed_in": "r²SCAN+rVV10", "starting_structure": "a guess, made by putting other elements into another crystal's structure, and relaxing or resizing it with learned potentials"}, "values": {"curie_temperature_K": 295, "mean_field_temperature_K": 927, "curie_weiss_temperature_K": -974, "model_keeps_the_order": true, "magnon_bandwidth_meV": 373, "mean_spins_within_spheres_μB": {"V1": 1.25, "V2": 1.25}, "chief_couplings": [{"pair": "V1–V2", "distance_Å": 2.75, "neighbours": 1, "spins": "opposed", "J_meV": -135.1}, {"pair": "V1–V2", "distance_Å": 3.41, "neighbours": 2, "spins": "opposed", "J_meV": -44.5}, {"pair": "V1–V2", "distance_Å": 5.36, "neighbours": 1, "spins": "opposed", "J_meV": -6.5}, {"pair": "V1–V2", "distance_Å": 7.89, "neighbours": 1, "spins": "opposed", "J_meV": -7.5}, {"pair": "V1–V2", "distance_Å": 7.89, "neighbours": 1, "spins": "opposed", "J_meV": -0.2}]}, "ground_state": {"method": "r²SCAN+rVV10", "program": "dft", "energy_above_hull_meV_per_atom": 67, "magnetic_order": "ferrimagnetic"}, "notes_on_the_results": {"notes": ["In this calculation it is an insulator.", "All of one atom's couplings add up to: V1 +240, V2 +239 meV. In such a sum each counts as positive where it favours this order. The model fades them out between 7 and 14 Å, and each sum is of the faded ones, though the chief couplings are given whole. In the model, parallel spins lie 246 meV per spin above this order, with the structure held.", "In the model this order is stable against every small turn, so no spiral, canting or other order lies lower.", "In one direction its order has next to no stiffness, since its layers or chains are hardly coupled or since couplings cancel, and a lone layer or chain of such spins never quite orders. So the Monte Carlo's figure is only an estimate: the temperature at which the order spreads across the finite sample that was simulated, or across one of its layers. Whether and where the real crystal orders would depend on its anisotropy and on quantum fluctuations, which are left out.", "The magnons are from linear spin-wave theory without anisotropy, and long waves travel at 140 km/s in the fastest direction and 17 in the slowest.", "The remaining notes are on the crystal's structure and ground state.", "Its opposed V moments are equal, as in an antiferromagnet, and it counts as ferrimagnetic only because no symmetry relates their sites."]}, "run_times": {"this_property": ["r²SCAN single point (28 atoms, 24 k-points, spin-polarised, light settings): 19 s on 16 vCPUs (AMD EPYC).", "r²SCAN single point with exchange couplings (28 atoms, 60 k-points, spin-polarised): 25 min on 32 vCPUs (AMD EPYC).", "UppASD, classical Heisenberg Monte Carlo temperature scan with the model's ground state and spin waves (8 spins and 506 couplings per cell, supercells of some thousands of spins): 49 s on 16 vCPUs (AMD EPYC).", "Together these used 14 vCPU-hours."]}}